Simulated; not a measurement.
{"series": "The cleavage of hcp crystals on (0 0 0 1), with Ta on their sites, 1 in 4 cells", "what_changes": "the crystal", "about": "These values are gathered from the members' own records, and the series may have further members that aren't given here. A pair of members is compared in the methods that have both. The methods disagree on it if two put it in opposite orders, each by more than any stated margin, and it's otherwise too close to tell if one is within that margin. Signs are counted likewise. A percentage is null where the mean size is within the margin. Agreement between methods doesn't show that they're right.", "quantities": [{"quantity": "the change in the relaxed work of separation, in eV for each guest", "methods_and_checks": [{"for": ["Co"], "about": "The work of separation is the energy to part the crystal at a cut, per unit area, and so is the sum of the two new faces' energies. The rigid one moves the two sides apart with no atom relaxed, and the traction is its slope with the opening. The relaxed work's change for each guest is the guest's energy on the new face less that in the crystal, which is the segregation energy in Rice and Wang's theory of embrittlement. A negative one weakens the crystal. The number of guests is fixed, as in a fast fracture, and every cell is neutral. PBEsol relaxed a member in VASP 6.6.1 (a patched build), and any other functional is a single point on its structures, strained to its own lattice but for HSE06 and r²SCAN+rVV10. On the cases calculated so far, the main method missed its check against published measurements, most of them taken from abstracts or at second hand: against solutes' measured enthalpies of segregation to elements' surfaces, the sign was right in 63 of 69. The size was off by 85% (0.33 eV) at the median of 30, and typically 1.7 times the measured one, and the order was right in 87% of the pairs whose measurements differ by over 30%."}, {"for": ["Ru"], "about": "The work of separation is the energy to part the crystal at a cut, per unit area, and so is the sum of the two new faces' energies. The rigid one moves the two sides apart with no atom relaxed, and the traction is its slope with the opening. The relaxed work's change for each guest is the guest's energy on the new face less that in the crystal, which is the segregation energy in Rice and Wang's theory of embrittlement. A negative one weakens the crystal. The number of guests is fixed, as in a fast fracture, and every cell is neutral. r²SCAN relaxed a member in VASP 6.6.1 (a patched build), and any other functional is a single point on its structures, strained to its own lattice but for HSE06 and r²SCAN+rVV10. On the cases calculated so far, the main method missed its check against published measurements, most of them taken from abstracts or at second hand: against solutes' measured enthalpies of segregation to elements' surfaces, the sign was right in 63 of 69. The size was off by 85% (0.33 eV) at the median of 30, and typically 1.7 times the measured one, and the order was right in 87% of the pairs whose measurements differ by over 30%."}], "members": [{"member": "Co", "PBEsol": -0.04, "r2SCAN": 0.05, "RPBE": 0.08, "r2SCAN+rVV10": 0.04}, {"member": "Ru", "r2SCAN": -0.06, "PBEsol": -0.15, "RPBE": -0.02, "r2SCAN+rVV10": -0.06}], "agreement": {"margin": 0.03, "all methods": {"on_each_member's_sign": {"agree": 0, "disagree": 1, "too_close_to_tell": 1}, "on_each_pair's_order": {"agree": 1, "disagree": 0}}, "r2SCAN against PBEsol": {"on_each_member's_sign": {"agree": 1, "disagree": 1}, "on_each_pair's_order": {"agree": 1, "disagree": 0}, "mean_difference": 0.09, "mean_absolute_difference_as_percent_of_the_mean_size": 94.7, "mean_absolute_difference_in_changes_between_members_as_percent_of_their_mean_size": 0.0}, "RPBE against PBEsol": {"on_each_member's_sign": {"agree": 0, "disagree": 1, "too_close_to_tell": 1}, "on_each_pair's_order": {"agree": 1, "disagree": 0}, "mean_difference": 0.125, "mean_absolute_difference_as_percent_of_the_mean_size": 131.6, "mean_absolute_difference_in_changes_between_members_as_percent_of_their_mean_size": 9.1}, "r2SCAN+rVV10 against PBEsol": {"on_each_member's_sign": {"agree": 1, "disagree": 1}, "on_each_pair's_order": {"agree": 1, "disagree": 0}, "mean_difference": 0.085, "mean_absolute_difference_as_percent_of_the_mean_size": 89.5, "mean_absolute_difference_in_changes_between_members_as_percent_of_their_mean_size": 9.1}}}, {"quantity": "the change in the peak of the rigid traction, in per cent", "methods_and_checks": [{"for": ["Co"], "about": "The work of separation is the energy to part the crystal at a cut, per unit area, and so is the sum of the two new faces' energies. The rigid one moves the two sides apart with no atom relaxed, and the traction is its slope with the opening. The relaxed work's change for each guest is the guest's energy on the new face less that in the crystal, which is the segregation energy in Rice and Wang's theory of embrittlement. A negative one weakens the crystal. The number of guests is fixed, as in a fast fracture, and every cell is neutral. PBEsol relaxed a member in VASP 6.6.1 (a patched build), and any other functional is a single point on its structures, strained to its own lattice but for HSE06 and r²SCAN+rVV10. On the cases calculated so far, the main method missed its check against published measurements, most of them taken from abstracts or at second hand: against solutes' measured enthalpies of segregation to elements' surfaces, the sign was right in 63 of 69. The size was off by 85% (0.33 eV) at the median of 30, and typically 1.7 times the measured one, and the order was right in 87% of the pairs whose measurements differ by over 30%."}, {"for": ["Ru"], "about": "The work of separation is the energy to part the crystal at a cut, per unit area, and so is the sum of the two new faces' energies. The rigid one moves the two sides apart with no atom relaxed, and the traction is its slope with the opening. The relaxed work's change for each guest is the guest's energy on the new face less that in the crystal, which is the segregation energy in Rice and Wang's theory of embrittlement. A negative one weakens the crystal. The number of guests is fixed, as in a fast fracture, and every cell is neutral. r²SCAN relaxed a member in VASP 6.6.1 (a patched build), and any other functional is a single point on its structures, strained to its own lattice but for HSE06 and r²SCAN+rVV10. On the cases calculated so far, the main method missed its check against published measurements, most of them taken from abstracts or at second hand: against solutes' measured enthalpies of segregation to elements' surfaces, the sign was right in 63 of 69. The size was off by 85% (0.33 eV) at the median of 30, and typically 1.7 times the measured one, and the order was right in 87% of the pairs whose measurements differ by over 30%."}], "members": [{"member": "Co", "PBEsol": -1.3, "r2SCAN": -3.2, "RPBE": 0.4, "r2SCAN+rVV10": -3.1}, {"member": "Ru", "r2SCAN": -1.4, "PBEsol": -2.3, "RPBE": -1.5, "r2SCAN+rVV10": -1.4}], "agreement": {"margin": 1.0, "all methods": {"on_each_member's_sign": {"agree": 1, "disagree": 0, "too_close_to_tell": 1}, "on_each_pair's_order": {"agree": 0, "disagree": 1}}, "r2SCAN against PBEsol": {"on_each_member's_sign": {"agree": 2, "disagree": 0}, "on_each_pair's_order": {"agree": 0, "disagree": 0, "too_close_to_tell": 1}, "mean_difference": -0.5, "mean_absolute_difference_as_percent_of_the_mean_size": 77.8, "mean_absolute_difference_in_changes_between_members_as_percent_of_their_mean_size": null}, "RPBE against PBEsol": {"on_each_member's_sign": {"agree": 1, "disagree": 0, "too_close_to_tell": 1}, "on_each_pair's_order": {"agree": 0, "disagree": 0, "too_close_to_tell": 1}, "mean_difference": 1.25, "mean_absolute_difference_as_percent_of_the_mean_size": 69.4, "mean_absolute_difference_in_changes_between_members_as_percent_of_their_mean_size": null}, "r2SCAN+rVV10 against PBEsol": {"on_each_member's_sign": {"agree": 2, "disagree": 0}, "on_each_pair's_order": {"agree": 0, "disagree": 0, "too_close_to_tell": 1}, "mean_difference": -0.45, "mean_absolute_difference_as_percent_of_the_mean_size": 75.0, "mean_absolute_difference_in_changes_between_members_as_percent_of_their_mean_size": null}}}]}